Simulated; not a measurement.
{"series": "Zn clusters on Cu(100)", "what_changes": "the number of atoms", "about": "These values are gathered from the members' own records, and the series may have further members that aren't given here. A pair of members is compared in the methods that have both. The methods disagree on it if two put it in opposite orders, each by more than any stated margin, and it's otherwise too close to tell if one is within that margin. Signs are counted likewise. A percentage is null where the mean size is within the margin. Agreement between methods doesn't show that they're right.", "quantities": [{"quantity": "heaped less flat, for the whole cluster (positive if flat is lower), in eV", "methods_and_checks": ["Slab DFT in our DFT code, on the lowest flat and heaped clusters that a search with learned potentials and DFT found. Each semilocal method relaxed those, and any hybrid's or VASP's values are single points. A positive binding is a gain. One that breaks or much stretches a bond of the slab counts as reacted, and is used only where no other was found, or where most clusters react. A cluster is heaped if an atom sits on top of others, or stands over 1.2 Å above one and clearly further from the slab, so an upright one counts. Any other is called flat, and can be tilted, puckered or even three-dimensional. Either may be a saddle. This method missed our own marks against measurements. In r²SCAN+rVV10, dimers' binding on metals had a median error of 47% (0.09 eV; always guessing the measured median gives 34%), too strong in 6 of 14, with the right sign in 10 of 11 changes over 0.1 eV. Lone atoms' binding, nearly all on metals, had a median error of 26% (0.53 eV; always guessing the measured median gives 15%), too strong in 21 of 26, with the right sign in 48 of 62 changes over 0.1 eV. Whether the flat cluster of six is the lower gave the observed wetting in 50 of 59 pairs, and wrongly said 'wets' in 9 and 'does not wet' in 0, while guessing that metals alone are wetted gets 50. No nitride, silica or passivated face was among these. The search can miss a form's lowest cluster, and the slab, its mesh or a sheet's cell can be too small. A search of twice the effort from another seed, on 25 random pairs whose surface mostly stays intact, ended over 0.1 eV lower for 8 of 129 structures and as much higher for 1 (by at most 1.2 eV, or 11% of that one's binding against free atoms). It found 6 forms that the first hadn't, and missed 3. With a denser mesh (and a metal one layer thicker) or a wider sheet, the binding per atom of 12 clusters of four against free atoms moved by at most 0.09 eV (2%). Heaped less flat moved by at most 0.11 eV (10% of its mean size), but for one case whose new search missed the lowest heap, by 2.0 eV."], "members": [{"member": "2 atoms", "r²SCAN+rVV10": 1.34, "RPBE": 0.69, "PBEsol": 1.28}, {"member": "3 atoms", "r²SCAN+rVV10": 1.29, "RPBE": 0.74, "PBEsol": 1.21}, {"member": "4 atoms", "note": "Its own record lists doubts.", "r²SCAN+rVV10": 1.2, "RPBE": 0.68, "PBEsol": 1.13}, {"member": "5 atoms", "note": "Its own record lists doubts.", "r²SCAN+rVV10": 0.69, "RPBE": 0.49, "PBEsol": 0.63}, {"member": "6 atoms", "note": "Its own record lists doubts.", "r²SCAN+rVV10": 0.66, "RPBE": 0.41, "PBEsol": 0.63}], "agreement": {"margin": 0.05, "all methods": {"on_each_member's_sign": {"agree": 5, "disagree": 0}, "on_each_pair's_order": {"agree": 7, "disagree": 0, "too_close_to_tell": 3}}, "RPBE against r²SCAN+rVV10": {"on_each_member's_sign": {"agree": 5, "disagree": 0}, "on_each_pair's_order": {"agree": 7, "disagree": 0, "too_close_to_tell": 3}, "mean_difference": -0.434, "mean_absolute_difference_as_percent_of_the_mean_size": 41.9, "mean_absolute_difference_in_changes_between_members_as_percent_of_their_mean_size": 61.2}, "PBEsol against r²SCAN+rVV10": {"on_each_member's_sign": {"agree": 5, "disagree": 0}, "on_each_pair's_order": {"agree": 8, "disagree": 0, "too_close_to_tell": 2}, "mean_difference": -0.06, "mean_absolute_difference_as_percent_of_the_mean_size": 5.8, "mean_absolute_difference_in_changes_between_members_as_percent_of_their_mean_size": 5.6}}}, {"quantity": "binding of the last atom, against a lone adatom, in eV", "methods_and_checks": ["Slab DFT in our DFT code, on the lowest flat and heaped clusters that a search with learned potentials and DFT found. Each semilocal method relaxed those, and any hybrid's or VASP's values are single points. A positive binding is a gain. One that breaks or much stretches a bond of the slab counts as reacted, and is used only where no other was found, or where most clusters react. A cluster is heaped if an atom sits on top of others, or stands over 1.2 Å above one and clearly further from the slab, so an upright one counts. Any other is called flat, and can be tilted, puckered or even three-dimensional. Either may be a saddle. This method missed our own marks against measurements. In r²SCAN+rVV10, dimers' binding on metals had a median error of 47% (0.09 eV; always guessing the measured median gives 34%), too strong in 6 of 14, with the right sign in 10 of 11 changes over 0.1 eV. Lone atoms' binding, nearly all on metals, had a median error of 26% (0.53 eV; always guessing the measured median gives 15%), too strong in 21 of 26, with the right sign in 48 of 62 changes over 0.1 eV. Whether the flat cluster of six is the lower gave the observed wetting in 50 of 59 pairs, and wrongly said 'wets' in 9 and 'does not wet' in 0, while guessing that metals alone are wetted gets 50. No nitride, silica or passivated face was among these. The search can miss a form's lowest cluster, and the slab, its mesh or a sheet's cell can be too small. A search of twice the effort from another seed, on 25 random pairs whose surface mostly stays intact, ended over 0.1 eV lower for 8 of 129 structures and as much higher for 1 (by at most 1.2 eV, or 11% of that one's binding against free atoms). It found 6 forms that the first hadn't, and missed 3. With a denser mesh (and a metal one layer thicker) or a wider sheet, the binding per atom of 12 clusters of four against free atoms moved by at most 0.09 eV (2%). Heaped less flat moved by at most 0.11 eV (10% of its mean size), but for one case whose new search missed the lowest heap, by 2.0 eV."], "members": [{"member": "2 atoms", "r²SCAN+rVV10": 0.17, "RPBE": 0.08, "PBEsol": 0.15}, {"member": "3 atoms", "r²SCAN+rVV10": 0.18, "RPBE": 0.09, "PBEsol": 0.16}, {"member": "4 atoms", "note": "Its own record lists doubts.", "r²SCAN+rVV10": 0.14, "RPBE": 0.06, "PBEsol": 0.12}, {"member": "5 atoms", "note": "Its own record lists doubts.", "r²SCAN+rVV10": 0.21, "RPBE": 0.12, "PBEsol": 0.19}, {"member": "6 atoms", "note": "Its own record lists doubts.", "r²SCAN+rVV10": 0.22, "RPBE": 0.06, "PBEsol": 0.22}], "agreement": {"margin": 0.05, "all methods": {"on_each_member's_sign": {"agree": 5, "disagree": 0}, "on_each_pair's_order": {"agree": 1, "disagree": 0, "too_close_to_tell": 9}}, "RPBE against r²SCAN+rVV10": {"on_each_member's_sign": {"agree": 5, "disagree": 0}, "on_each_pair's_order": {"agree": 1, "disagree": 0, "too_close_to_tell": 9}, "mean_difference": -0.102, "mean_absolute_difference_as_percent_of_the_mean_size": 55.4, "mean_absolute_difference_in_changes_between_members_as_percent_of_their_mean_size": null}, "PBEsol against r²SCAN+rVV10": {"on_each_member's_sign": {"agree": 5, "disagree": 0}, "on_each_pair's_order": {"agree": 2, "disagree": 0, "too_close_to_tell": 8}, "mean_difference": -0.016, "mean_absolute_difference_as_percent_of_the_mean_size": 8.7, "mean_absolute_difference_in_changes_between_members_as_percent_of_their_mean_size": null}}}, {"quantity": "energy per atom over the bulk metal, in eV", "methods_and_checks": ["Slab DFT in our DFT code, on the lowest flat and heaped clusters that a search with learned potentials and DFT found. Each semilocal method relaxed those, and any hybrid's or VASP's values are single points. A positive binding is a gain. One that breaks or much stretches a bond of the slab counts as reacted, and is used only where no other was found, or where most clusters react. A cluster is heaped if an atom sits on top of others, or stands over 1.2 Å above one and clearly further from the slab, so an upright one counts. Any other is called flat, and can be tilted, puckered or even three-dimensional. Either may be a saddle. This method missed our own marks against measurements. In r²SCAN+rVV10, dimers' binding on metals had a median error of 47% (0.09 eV; always guessing the measured median gives 34%), too strong in 6 of 14, with the right sign in 10 of 11 changes over 0.1 eV. Lone atoms' binding, nearly all on metals, had a median error of 26% (0.53 eV; always guessing the measured median gives 15%), too strong in 21 of 26, with the right sign in 48 of 62 changes over 0.1 eV. Whether the flat cluster of six is the lower gave the observed wetting in 50 of 59 pairs, and wrongly said 'wets' in 9 and 'does not wet' in 0, while guessing that metals alone are wetted gets 50. No nitride, silica or passivated face was among these. The search can miss a form's lowest cluster, and the slab, its mesh or a sheet's cell can be too small. A search of twice the effort from another seed, on 25 random pairs whose surface mostly stays intact, ended over 0.1 eV lower for 8 of 129 structures and as much higher for 1 (by at most 1.2 eV, or 11% of that one's binding against free atoms). It found 6 forms that the first hadn't, and missed 3. With a denser mesh (and a metal one layer thicker) or a wider sheet, the binding per atom of 12 clusters of four against free atoms moved by at most 0.09 eV (2%). Heaped less flat moved by at most 0.11 eV (10% of its mean size), but for one case whose new search missed the lowest heap, by 2.0 eV."], "members": [{"member": "2 atoms", "r²SCAN+rVV10": -0.12, "RPBE": -0.14, "PBEsol": -0.12}, {"member": "3 atoms", "r²SCAN+rVV10": -0.15, "RPBE": -0.16, "PBEsol": -0.15}, {"member": "4 atoms", "note": "Its own record lists doubts.", "r²SCAN+rVV10": -0.15, "RPBE": -0.16, "PBEsol": -0.16}, {"member": "5 atoms", "note": "Its own record lists doubts.", "r²SCAN+rVV10": -0.17, "RPBE": -0.17, "PBEsol": -0.17}, {"member": "6 atoms", "note": "Its own record lists doubts.", "r²SCAN+rVV10": -0.19, "RPBE": -0.17, "PBEsol": -0.19}], "agreement": {"margin": 0.04, "all methods": {"on_each_member's_sign": {"agree": 5, "disagree": 0}, "on_each_pair's_order": {"agree": 0, "disagree": 0, "too_close_to_tell": 10}}, "RPBE against r²SCAN+rVV10": {"on_each_member's_sign": {"agree": 5, "disagree": 0}, "on_each_pair's_order": {"agree": 0, "disagree": 0, "too_close_to_tell": 10}, "mean_difference": -0.004, "mean_absolute_difference_as_percent_of_the_mean_size": 7.7, "mean_absolute_difference_in_changes_between_members_as_percent_of_their_mean_size": null}, "PBEsol against r²SCAN+rVV10": {"on_each_member's_sign": {"agree": 5, "disagree": 0}, "on_each_pair's_order": {"agree": 2, "disagree": 0, "too_close_to_tell": 8}, "mean_difference": -0.002, "mean_absolute_difference_as_percent_of_the_mean_size": 1.3, "mean_absolute_difference_in_changes_between_members_as_percent_of_their_mean_size": null}}}]}